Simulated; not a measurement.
{"formula": "Ge(PO4)(OH)", "space_group": "P2_1/c", "property": "band gap", "method": {"name": "HSE06, without phonons or spin–orbit coupling, but for the values that name the coupling", "program": "dft", "known_error": "In our tests on crystals other than halides to which it gave 4 to 6 eV, HSE06 missed 14 measured band gaps by 0.4 eV on average, nearly always too narrow, and 28 edges of absorption by as much, either way."}, "values": {"band_gap_eV": 5.64, "gap_type": "direct", "valence_top_at": "Γ", "conduction_bottom_at": "Γ", "least_direct_gap_eV": 5.64, "band_gap_with_spin_orbit_eV": 5.64}, "structure": {"cell": {"a": 7.079, "b": 6.987, "c": 7.172, "beta": 120.24}, "sites": [["Ge", "4e", 0.2468, 0.2481, 0.2474], ["H", "4e", 0.2052, 0.0203, 0.9747], ["P", "4e", 0.2519, 0.6268, 0.0025], ["O", "4e", 0.0602, 0.731, 0.403], ["O", "4e", 0.2368, 0.5009, 0.1693], ["O", "4e", 0.2429, 0.1563, 0.9948], ["O", "4e", 0.2535, 0.5041, 0.8262], ["O", "4e", 0.4507, 0.7413, 0.6071]], "relaxed_in": "r²SCAN", "starting_structure": "a guess, made by putting other elements into another crystal's structure, and relaxing or resizing it with learned potentials"}, "ground_state": {"method": "r²SCAN", "program": "dft", "energy_above_hull_meV_per_atom": 0, "band_gap_eV": 4.4, "magnetic_order": "none"}, "notes_on_the_results": {"notes": ["Spin–orbit coupling doesn't change the gap in r²SCAN on this structure, and so is taken not to change HSE06's."]}, "run_times": {"this_property": ["HSE06 single point with band energies (32 atoms, 20 k-points, bands at 6 k-points): 14 s on 16 vCPUs (AMD EPYC).", "r²SCAN+SOC single point with band energies (32 atoms, 32 k-points, with a search for the band edges over many further k-points): 36 s on 16 vCPUs (Intel Xeon).", "Together these used 13 vCPU-minutes.", "Of these, the runs added for a study of the band edges with spin–orbit coupling (methods run: r²SCAN+SOC) used 9.6 vCPU-minutes.", "A calculation may also rest on runs that weren't added for it."]}}